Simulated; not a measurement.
{"material": "Fddd RuAl₂(101) on P4₂/nmc ZrO₂(001)", "family": "junctions of semiconductors and insulators", "design": {"substrate": "ZrO2 P4_2/nmc", "film": "RuAl2", "fit": 1}, "method": "One abrupt interface between two stoichiometric slabs in vacuum, at 0 K, with the film strained to the substrate. Indices are on the axes of each space group's standard setting. Each crystal was relaxed beforehand in r²SCAN+rVV10 in VASP. The learned potential PET-MAD ranked its faces and endings, and with D3 chose the arrangement, and but for magnetic metals and some other magnets set the film's thinning and inner displacements and each slab's far face, which DFT holds as they are. r²SCAN+rVV10 in our DFT code (PAW, 480 eV, dipole correction) relaxed up to 6 Å on each side of the interface, and the same atoms of each slab alone, for up to three pairs of endings. The values are those of the pair with the highest work of separation less the cost of its two cuts, which is the potential's less what the bare slabs gain in DFT. Band edges are those of the unstrained bulk crystals in HSE06, plus any spin–orbit shift from r²SCAN in VASP, lined up by the atoms' potentials in each slab's middle, and followed to the interface along any field there.", "check_against_measurements": {"summary": "The valence offsets were compared with published measurements on 103 pairs, whatever face was measured, and the conduction offsets on 40, many of them derived from measured gaps. They were 0.91 and 0.93 eV off (root mean square). Half of the valence offsets were within 0.38 eV, but 19 missed by over 1 eV, and the worst by 3.9 eV. Sorted afterwards, those with a face that is said to be made neutral by a partly filled plane, or with a warning of a field, did no better than predicting no change, and those with a gap of over 6 eV were about 1.2 eV off. The work and the dipole are unchecked. About a fifth of the library was added after this comparison: most of its magnets, ordered alloys and semimetals, every crystal of over 24 atoms, and those with Pr, Nd or a noble gas.", "properties": {"valence offset": {"bar": "missed, with a mean error in a change of 0.92 eV, against a bar of 0.35 and 1.76 for predicting no change", "least_change_taken_as_resolved": "0.95 eV"}, "conduction offset": {"bar": "missed, with a mean error in a change of 0.70 eV, against a bar of 0.35 and 1.42 for predicting no change", "least_change_taken_as_resolved": "0.95 eV"}}}, "warnings": ["Nothing tests how far the two crystals would react in time, or whether this interface could be grown. Other faces, endings or oxygen contents can give very different values."], "caution": "Some of these results are doubtful; see the notes after them.", "substrate": {"formula": "ZrO2", "space_group": "P4_2/nmc", "lattice_lengths_A": [3.596, 3.596, 5.201], "face": "(001)", "cells_in_the_ending": 1, "outer_planes_before_relaxing": "O, Zr at 1.0 Å, O at 2.1 Å, O at 2.6 Å", "on_the_relaxed_bare_face": "each element's outermost atom lies at a depth of 0.0 Å for O and 0.9 Å for Zr", "hse06_gap_eV": 5.69, "r2scan_rvv10_gap_without_spin_orbit_coupling_eV": 4.58, "spin_orbit_coupling_included": true, "bare_ionisation_energy_eV": 8.9, "bare_electron_affinity_eV": 3.21}, "film": {"formula": "RuAl2", "space_group": "Fddd", "lattice_lengths_A": [4.699, 7.963, 8.772], "face": "(101)", "cells_in_the_ending": 1, "outer_planes_before_relaxing": "Ru₂Al₄, Ru₂Al₄ at 2.1 Å", "on_the_relaxed_bare_face": "each element's outermost atom lies at a depth of 0.0 Å for Al and 0.4 Å for Ru", "note": "The lattice lengths are the unstrained crystal's, and the bare levels the strained film's.", "hse06_gap_eV": 0.59, "r2scan_rvv10_gap_without_spin_orbit_coupling_eV": 0.18, "spin_orbit_coupling_included": true, "bare_ionisation_energy_eV": 4.56, "bare_electron_affinity_eV": 3.97}, "fit": "2 cells of RuAl₂(101) on 6 of ZrO₂(001), with [10-1] along [110], in 77.6 Å² and 258 atoms; the film is strained by +2.2% and −4.2% in the plane and +0.3% along its normal", "values": {"valence_offset_eV": 4.7, "conduction_offset_eV": -0.4, "work_of_separation_J_per_m2": 1.43, "shortest_distance_across_A": 1.81, "interface_dipole_eV": 0.36, "alignment": "straddling (type I), with the lower conduction edge in RuAl₂ and the higher valence edge in RuAl₂"}, "standard_errors": {}, "definitions": {"valence_offset_eV": "The film's valence edge less the substrate's.", "conduction_offset_eV": "The film's conduction edge less the substrate's.", "work_of_separation_J_per_m2": "The energy to part the interface into two relaxed slabs, with the film still strained.", "shortest_distance_across_A": "The shortest distance between an atom of the substrate and one of the film.", "interface_dipole_eV": "How far joining raises the film's levels against the substrate's, from where a common vacuum level puts them."}, "search": ["the learned potential PET-MAD, with D3's dispersion, relaxed 32 placings, and has a work of separation of 1.79 J/m² for this one", "ZrO₂ ends, before relaxing and in one cell of its face, in O, Zr at 1.0 Å, O at 2.1 Å, O at 2.6 Å", "RuAl₂ ends, before relaxing and in one cell of its face, in Ru₂Al₄, Ru₂Al₄ at 2.1 Å"], "other_endings": [], "bonding": "shortest distance across 1.81 Å (Al–O, the film's atom first); contacts within 1.17 times their covalent radii and 0.7 Å of both atoms' shortest: Al–O 6.4 per nm² at 1.81–2.04 Å, Ru–O 3.9 per nm² at 2.14–2.37 Å, Ru–Zr 3.9 per nm² at 3.06–3.54 Å, Al–Zr 3.9 per nm² at 3.17–3.39 Å", "structure": {"cell_A": [[3.596, 3.596, 0.0], [-10.788, 10.788, 0.0], [0.0, 0.0, 53.76]], "symbols": "O Zr O O Zr O O Zr O O Zr O O Zr O O Zr O O Zr O O Zr O O Zr O O Zr O O Zr O O Zr O O Zr O O Zr O O Zr O O Zr O O Zr O O Zr O O Zr O O Zr O O Zr O O Zr O O Zr O O Zr O O Zr O O Zr O O Zr O O Zr O O Zr O O Zr O O Zr O O Zr O O Zr O O Zr O O Zr O O Zr O O Zr O O Zr O O Zr O O Zr O O Zr O O Zr O Ru Ru Al Al Al Al Ru Ru Al Al Al Al Ru Ru Al Al Al Al Ru Ru Al Al Al Al Ru Ru Al Al Al Al Ru Ru Al Al Al Al Ru Ru Al Al Al Al Ru Ru Al Al Al Al Ru Ru Al Al Al Al Ru Ru Al Al Al Al Ru Ru Al Al Al Al Ru Ru Al Al Al Al Ru Ru Al Al Al Al Ru Ru Al Al Al Al Ru Ru Al Al Al Al Ru Ru Al Al Al Al Ru Ru Al Al Al Al Ru Ru Al Al Al Al Ru Ru Al Al Al Al Ru Ru Al Al Al Al Ru Ru Al Al Al Al Ru Ru Al Al Al Al", "substrate_atoms": 126, "positions_from_the_learned_potential_A": [[-5.41, 7.2, 6.74], [-5.41, 9.0, 7.69], [-7.21, 9.0, 8.62], [-5.41, 7.2, 9.35], [-3.61, 10.79, 10.33], [-7.2, 8.99, 11.33], [-5.4, 7.19, 11.94], [-5.39, 8.99, 12.94], [-7.19, 8.99, 13.99], [-5.39, 7.19, 14.5], [-7.19, 7.19, 15.55], [-7.19, 8.99, 16.59], [-5.39, 7.19, 17.1], [-5.39, 8.99, 18.15], [-7.21, 8.87, 19.18], [-5.39, 7.2, 19.69], [-7.19, 7.2, 20.67], [-7.11, 9.03, 21.73], [-5.41, 7.1, 22.27], [-5.38, 8.98, 23.04], [-6.94, 8.62, 24.34], [-5.41, 10.8, 6.74], [-5.41, 12.59, 7.69], [-7.21, 12.6, 8.62], [-5.41, 10.8, 9.35], [-7.21, 10.79, 10.33], [-7.2, 12.59, 11.33], [-5.4, 10.79, 11.94], [-5.39, 12.59, 12.94], [-7.19, 12.59, 13.99], [-5.39, 10.79, 14.5], [-7.19, 10.79, 15.55], [-7.19, 12.59, 16.59], [-5.39, 10.79, 17.1], [-5.39, 12.59, 18.15], [-7.19, 12.64, 19.25], [-5.44, 10.74, 19.73], [-7.17, 10.97, 20.79], [-6.9, 12.77, 21.82], [-5.3, 10.85, 22.31], [-8.82, 9.06, 23.32], [-6.96, 13.16, 24.41], [-1.82, 3.6, 6.74], [-1.81, 5.4, 7.69], [-3.61, 5.4, 8.62], [-1.81, 3.6, 9.35], [-0.02, 7.19, 10.33], [-3.6, 5.4, 11.33], [-1.8, 3.6, 11.94], [-1.8, 5.39, 12.94], [-3.6, 5.39, 13.99], [-1.8, 3.6, 14.5], [-3.6, 3.6, 15.55], [-3.6, 5.39, 16.59], [-1.8, 3.6, 17.1], [-1.8, 5.39, 18.15], [-3.57, 5.49, 19.17], [-1.79, 3.61, 19.76], [-3.55, 3.58, 20.84], [-3.2, 5.45, 21.66], [-1.71, 3.56, 22.41], [-1.88, 5.4, 23.38], [-3.67, 6.0, 24.1], [-1.82, 7.2, 6.74], [-1.81, 9.0, 7.69], [-3.61, 9.0, 8.62], [-1.81, 7.2, 9.35], [-3.61, 7.19, 10.33], [-3.6, 8.99, 11.33], [-1.8, 7.19, 11.94], [-1.8, 8.99, 12.94], [-3.6, 8.99, 13.99], [-1.8, 7.19, 14.5], [-3.6, 7.19, 15.55], [-3.6, 8.99, 16.59], [-1.8, 7.19, 17.1], [-1.8, 8.99, 18.15], [-3.6, 9.02, 19.23], [-1.74, 7.33, 19.85], [-3.62, 7.17, 20.67], [-3.56, 8.91, 21.84], [-1.45, 7.32, 22.69], [-1.96, 9.03, 23.55], [-3.92, 9.33, 24.44], [-9.01, 10.8, 6.74], [1.78, 1.8, 7.69], [-0.02, 1.81, 8.62], [-9.01, 10.8, 9.35], [3.58, 3.6, 10.33], [-0.01, 1.8, 11.33], [-8.99, 10.79, 11.94], [1.8, 1.8, 12.94], [-0.0, 1.8, 13.99], [-8.99, 10.79, 14.5], [0.0, 0.0, 15.55], [-0.0, 1.8, 16.59], [-8.99, 10.79, 17.1], [1.8, 1.8, 18.15], [0.01, 1.85, 19.17], [-8.94, 10.81, 19.79], [0.0, 0.15, 20.72], [0.57, 1.9, 21.61], [-8.48, 10.91, 22.64], [-8.78, 12.77, 23.37], [0.1, 2.14, 24.03], [1.78, 3.6, 6.74], [1.78, 5.4, 7.69], [-0.02, 5.4, 8.62], [1.78, 3.6, 9.35], [-0.02, 3.6, 10.33], [-0.01, 5.4, 11.33], [1.8, 3.6, 11.94], [1.8, 5.39, 12.94], [-0.0, 5.39, 13.99], [1.8, 3.6, 14.5], [-0.0, 3.6, 15.55], [-0.0, 5.39, 16.59], [1.8, 3.6, 17.1], [1.8, 5.39, 18.15], [-0.02, 5.45, 19.27], [1.81, 3.72, 19.74], [0.01, 3.66, 20.74], [0.05, 5.38, 21.93], [2.16, 3.82, 22.44], [-1.86, 1.88, 23.51], [-0.11, 5.63, 24.64], [-2.61, 6.29, 46.66], [-5.72, 5.8, 46.66], [-4.38, 8.02, 47.02], [-3.98, 4.04, 47.02], [-6.19, 10.06, 46.85], [-7.34, 7.62, 46.86], [-6.07, 8.21, 44.7], [-5.6, 11.33, 44.7], [-2.5, 4.56, 44.82], [-3.85, 9.51, 44.82], [-4.26, 6.47, 44.75], [-1.94, 7.75, 44.75], [-4.16, 4.71, 42.65], [-3.71, 7.85, 42.65], [-5.94, 6.48, 42.7], [-1.94, 6.07, 42.7], [-7.74, 8.35, 42.69], [-5.46, 9.67, 42.69], [-4.05, 10.2, 40.61], [-7.2, 9.76, 40.61], [-0.43, 6.58, 40.61], [-5.43, 7.99, 40.61], [-2.27, 8.42, 40.61], [-3.59, 6.15, 40.61], [-2.15, 6.71, 38.53], [-5.3, 6.26, 38.53], [-3.93, 8.47, 38.53], [-3.53, 4.49, 38.54], [-5.77, 10.32, 38.53], [-7.09, 8.04, 38.53], [-5.65, 8.6, 36.46], [-5.21, 11.75, 36.45], [-2.03, 4.97, 36.46], [-3.44, 9.98, 36.46], [-3.87, 6.82, 36.46], [-1.6, 8.14, 36.46], [-3.76, 5.1, 34.38], [-3.31, 8.25, 34.38], [-5.53, 6.87, 34.38], [-1.54, 6.48, 34.38], [-7.37, 8.71, 34.38], [-5.1, 10.03, 34.38], [-3.66, 10.59, 32.3], [-6.81, 10.15, 32.3], [-0.04, 6.97, 32.3], [-5.04, 8.38, 32.31], [-1.88, 8.81, 32.3], [-3.2, 6.54, 32.3], [-1.75, 7.1, 30.25], [-4.91, 6.66, 30.24], [-3.54, 8.88, 30.25], [-3.12, 4.89, 30.23], [-5.37, 10.71, 30.22], [-6.69, 8.44, 30.21], [-5.28, 9.01, 28.1], [-8.39, 8.53, 28.16], [-1.61, 5.42, 28.11], [-6.66, 6.76, 28.18], [-3.41, 7.23, 28.22], [-4.76, 4.95, 28.17], [-3.32, 5.55, 26.12], [-2.81, 8.7, 26.26], [-5.05, 7.28, 26.26], [-1.04, 6.92, 25.97], [-7.09, 9.31, 26.03], [-4.62, 10.37, 25.98], [-8.0, 11.68, 46.66], [-0.32, 0.41, 46.66], [1.02, 2.63, 47.02], [-9.38, 9.43, 47.02], [-0.8, 4.67, 46.85], [-1.94, 2.22, 46.86], [-0.68, 2.81, 44.7], [-0.2, 5.94, 44.7], [-7.89, 9.96, 44.82], [1.54, 4.12, 44.82], [-9.66, 11.86, 44.75], [-7.34, 13.14, 44.75], [-9.55, 10.1, 42.65], [1.69, 2.46, 42.65], [-0.55, 1.08, 42.7], [-7.33, 11.46, 42.7], [-2.34, 2.96, 42.69], [-0.06, 4.27, 42.69], [1.34, 4.81, 40.61], [-1.81, 4.37, 40.61], [-5.82, 11.97, 40.61], [-0.04, 2.6, 40.61], [-7.66, 13.82, 40.61], [-8.98, 11.54, 40.61], [-7.55, 12.1, 38.53], [0.09, 0.87, 38.53], [1.47, 3.08, 38.53], [-8.93, 9.88, 38.54], [-0.37, 4.92, 38.53], [-1.69, 2.65, 38.53], [-0.26, 3.21, 36.46], [0.19, 6.36, 36.45], [-7.43, 10.37, 36.46], [1.96, 4.59, 36.46], [-9.26, 12.21, 36.46], [-6.99, 13.53, 36.46], [-9.15, 10.5, 34.38], [2.08, 2.86, 34.38], [-0.14, 1.48, 34.38], [-6.94, 11.88, 34.38], [-1.98, 3.32, 34.38], [0.3, 4.64, 34.38], [1.73, 5.2, 32.3], [-1.42, 4.76, 32.3], [-5.43, 12.36, 32.3], [0.35, 2.98, 32.31], [-7.27, 14.21, 32.3], [-8.59, 11.93, 32.3], [-7.17, 12.48, 30.26], [0.47, 1.26, 30.26], [1.86, 3.49, 30.22], [-8.55, 10.26, 30.23], [-0.0, 5.29, 30.23], [-1.32, 3.01, 30.23], [0.11, 3.61, 28.15], [-3.01, 3.15, 28.17], [-7.06, 10.82, 28.17], [-1.16, 1.38, 28.1], [-8.95, 12.59, 28.17], [-10.24, 10.24, 28.18], [-8.8, 10.97, 26.35], [2.51, 3.23, 26.18], [0.25, 1.93, 25.83], [-6.56, 12.15, 25.96], [-1.73, 3.72, 26.15], [0.75, 4.9, 26.15]], "relaxed_positions_A": [[-5.41, 7.2, 6.74], [-5.41, 9.0, 7.69], [-7.21, 9.0, 8.62], [-5.41, 7.2, 9.35], [-3.61, 10.79, 10.33], [-7.2, 8.99, 11.33], [-5.4, 7.19, 11.94], [-5.39, 8.99, 12.94], [-7.19, 8.99, 13.99], [-5.39, 7.19, 14.5], [-7.19, 7.19, 15.55], [-7.19, 8.99, 16.59], [-5.39, 7.19, 17.1], [-5.39, 8.99, 18.15], [-7.2, 8.81, 19.12], [-5.35, 7.16, 19.71], [-7.18, 7.19, 20.68], [-7.13, 9.03, 21.69], [-5.49, 7.09, 22.32], [-5.42, 9.01, 23.12], [-7.04, 8.63, 24.36], [-5.41, 10.8, 6.74], [-5.41, 12.59, 7.69], [-7.21, 12.6, 8.62], [-5.41, 10.8, 9.35], [-7.21, 10.79, 10.33], [-7.2, 12.59, 11.33], [-5.4, 10.79, 11.94], [-5.39, 12.59, 12.94], [-7.19, 12.59, 13.99], [-5.39, 10.79, 14.5], [-7.19, 10.79, 15.55], [-7.19, 12.59, 16.59], [-5.39, 10.79, 17.1], [-5.39, 12.59, 18.15], [-7.2, 12.64, 19.21], [-5.46, 10.73, 19.72], [-7.16, 10.97, 20.83], [-6.92, 12.8, 21.82], [-5.32, 10.87, 22.3], [-8.84, 9.04, 23.34], [-6.93, 13.17, 24.45], [-1.82, 3.6, 6.74], [-1.81, 5.4, 7.69], [-3.61, 5.4, 8.62], [-1.81, 3.6, 9.35], [-0.02, 7.19, 10.33], [-3.6, 5.4, 11.33], [-1.8, 3.6, 11.94], [-1.8, 5.39, 12.94], [-3.6, 5.39, 13.99], [-1.8, 3.6, 14.5], [-3.6, 3.6, 15.55], [-3.6, 5.39, 16.59], [-1.8, 3.6, 17.1], [-1.8, 5.39, 18.15], [-3.58, 5.37, 19.14], [-1.76, 3.55, 19.77], [-3.58, 3.57, 20.78], [-3.33, 5.37, 21.66], [-1.64, 3.57, 22.44], [-1.91, 5.38, 23.41], [-3.72, 5.62, 24.1], [-1.82, 7.2, 6.74], [-1.81, 9.0, 7.69], [-3.61, 9.0, 8.62], [-1.81, 7.2, 9.35], [-3.61, 7.19, 10.33], [-3.6, 8.99, 11.33], [-1.8, 7.19, 11.94], [-1.8, 8.99, 12.94], [-3.6, 8.99, 13.99], [-1.8, 7.19, 14.5], [-3.6, 7.19, 15.55], [-3.6, 8.99, 16.59], [-1.8, 7.19, 17.1], [-1.8, 8.99, 18.15], [-3.59, 9.02, 19.17], [-1.79, 7.22, 19.76], [-3.59, 7.14, 20.74], [-3.68, 8.95, 21.75], [-1.71, 7.24, 22.48], [-2.05, 8.97, 23.46], [-3.9, 8.56, 24.31], [-9.01, 10.8, 6.74], [1.78, 1.8, 7.69], [-0.02, 1.81, 8.62], [-9.01, 10.8, 9.35], [3.58, 3.6, 10.33], [-0.01, 1.8, 11.33], [-8.99, 10.79, 11.94], [1.8, 1.8, 12.94], [0.0, 1.8, 13.99], [-8.99, 10.79, 14.5], [0.0, 0.0, 15.55], [0.0, 1.8, 16.59], [-8.99, 10.79, 17.1], [1.8, 1.8, 18.15], [0.01, 1.77, 19.13], [-8.92, 10.77, 19.78], [-0.02, 0.13, 20.7], [0.55, 1.86, 21.58], [-8.42, 10.91, 22.69], [-8.78, 12.79, 23.39], [0.1, 1.86, 24.02], [1.78, 3.6, 6.74], [1.78, 5.4, 7.69], [-0.02, 5.4, 8.62], [1.78, 3.6, 9.35], [-0.02, 3.6, 10.33], [-0.01, 5.4, 11.33], [1.8, 3.6, 11.94], [1.8, 5.39, 12.94], [0.0, 5.39, 13.99], [1.8, 3.6, 14.5], [0.0, 3.6, 15.55], [0.0, 5.39, 16.59], [1.8, 3.6, 17.1], [1.8, 5.39, 18.15], [-0.02, 5.42, 19.22], [1.79, 3.67, 19.7], [0.03, 3.66, 20.81], [0.06, 5.42, 21.89], [2.03, 3.8, 22.38], [-1.87, 1.89, 23.53], [-0.13, 5.75, 24.64], [-2.66, 6.28, 46.69], [-5.77, 5.8, 46.69], [-4.43, 8.02, 47.05], [-4.04, 4.03, 47.05], [-6.24, 10.06, 46.88], [-7.39, 7.61, 46.88], [-6.12, 8.2, 44.73], [-5.65, 11.33, 44.72], [-2.55, 4.56, 44.85], [-3.9, 9.51, 44.85], [-4.31, 6.46, 44.78], [-2.0, 7.74, 44.78], [-4.21, 4.7, 42.68], [-3.76, 7.85, 42.68], [-6.0, 6.47, 42.73], [-1.99, 6.06, 42.73], [-7.79, 8.35, 42.72], [-5.51, 9.66, 42.72], [-4.1, 10.2, 40.64], [-7.25, 9.76, 40.64], [-0.48, 6.57, 40.64], [-5.48, 7.98, 40.64], [-2.32, 8.42, 40.64], [-3.64, 6.14, 40.64], [-2.21, 6.7, 38.56], [-5.36, 6.26, 38.56], [-3.98, 8.47, 38.56], [-3.59, 4.49, 38.56], [-5.82, 10.31, 38.56], [-7.14, 8.04, 38.56], [-5.71, 8.6, 36.48], [-5.26, 11.75, 36.48], [-2.08, 4.97, 36.49], [-3.49, 9.98, 36.49], [-3.92, 6.81, 36.48], [-1.65, 8.13, 36.48], [-3.81, 5.1, 34.41], [-3.37, 8.25, 34.41], [-5.58, 6.86, 34.41], [-1.59, 6.48, 34.41], [-7.42, 8.71, 34.41], [-5.15, 10.03, 34.41], [-3.71, 10.59, 32.33], [-6.86, 10.14, 32.33], [-0.09, 6.96, 32.33], [-5.09, 8.37, 32.33], [-1.93, 8.81, 32.33], [-3.25, 6.53, 32.33], [-1.81, 7.11, 30.26], [-4.96, 6.66, 30.26], [-3.59, 8.87, 30.27], [-3.16, 4.88, 30.25], [-5.43, 10.71, 30.25], [-6.75, 8.43, 30.24], [-5.32, 9.0, 28.12], [-8.45, 8.52, 28.16], [-1.65, 5.42, 28.12], [-6.68, 6.76, 28.18], [-3.47, 7.23, 28.22], [-4.81, 4.95, 28.19], [-3.34, 5.55, 26.2], [-2.85, 8.73, 26.18], [-5.09, 7.28, 26.2], [-1.06, 6.93, 26.01], [-7.1, 9.35, 26.06], [-4.7, 10.44, 26.11], [-8.05, 11.68, 46.69], [-0.38, 0.4, 46.69], [0.97, 2.62, 47.05], [-9.43, 9.42, 47.05], [-0.85, 4.66, 46.88], [-2.0, 2.22, 46.88], [-0.73, 2.81, 44.73], [-0.26, 5.93, 44.72], [-7.94, 9.95, 44.85], [1.49, 4.11, 44.85], [-9.71, 11.86, 44.78], [-7.39, 13.14, 44.78], [-9.6, 10.09, 42.68], [1.63, 2.45, 42.68], [-0.6, 1.08, 42.73], [-7.38, 11.46, 42.73], [-2.39, 2.95, 42.72], [-0.12, 4.27, 42.72], [1.29, 4.81, 40.64], [-1.86, 4.36, 40.64], [-5.87, 11.97, 40.64], [-0.09, 2.59, 40.64], [-7.71, 13.81, 40.64], [-9.04, 11.54, 40.64], [-7.6, 12.09, 38.56], [0.04, 0.86, 38.56], [1.41, 3.07, 38.56], [-8.98, 9.88, 38.56], [-0.43, 4.92, 38.56], [-1.75, 2.64, 38.56], [-0.31, 3.2, 36.48], [0.13, 6.35, 36.48], [-7.48, 10.36, 36.49], [1.9, 4.58, 36.49], [-9.32, 12.21, 36.48], [-7.04, 13.53, 36.48], [-9.2, 10.49, 34.41], [2.03, 2.86, 34.41], [-0.19, 1.47, 34.41], [-6.99, 11.87, 34.41], [-2.03, 3.32, 34.41], [0.25, 4.64, 34.41], [1.68, 5.19, 32.33], [-1.47, 4.75, 32.33], [-5.49, 12.36, 32.33], [0.3, 2.98, 32.33], [-7.33, 14.2, 32.33], [-8.65, 11.92, 32.33], [-7.22, 12.47, 30.27], [0.43, 1.26, 30.26], [1.81, 3.49, 30.23], [-8.6, 10.26, 30.27], [-0.06, 5.3, 30.25], [-1.36, 3.01, 30.25], [0.08, 3.63, 28.19], [-3.05, 3.14, 28.18], [-7.13, 10.8, 28.2], [-1.19, 1.41, 28.09], [-9.02, 12.59, 28.16], [-10.28, 10.22, 28.22], [-8.89, 10.95, 26.32], [2.47, 3.26, 26.15], [0.22, 2.01, 25.82], [-6.67, 12.16, 26.01], [-1.77, 3.68, 26.14], [0.67, 4.88, 26.14]], "largest_force_eV_per_A": 0.076}, "notes_on_the_results": {"warnings": ["The slab of RuAl₂ carries a field, by which its levels are put 0.15 eV lower at the interface than in its middle. The values are less sure for that."]}, "run_times": ["structure search with the learned potential PET-MAD and D3 (258 atoms): 507 s on 16 vCPUs (Intel Xeon).", "r²SCAN+rVV10 potentials and edges of a bulk crystal in our DFT code, 2 runs (6 atoms): 4 to 6 s each on 16 vCPUs (AMD EPYC).", "HSE06 band edges of a bulk crystal in our DFT code, 2 runs (6 atoms): 6 to 12 s each on 16 vCPUs (AMD EPYC, Intel Xeon).", "r²SCAN+rVV10 relaxation of a slab in our DFT code, 3 runs (126 to 258 atoms): 203 to 3,703 s each on 16 vCPUs (Intel Xeon).", "r²SCAN+rVV10 single point of a slab in our DFT code, 3 runs (126 to 258 atoms): 112 to 482 s each on 16 vCPUs (Intel Xeon)."]}